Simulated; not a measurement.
{"material": "Fm-3m Co(110) on Fd-3m ZnFe₂O₄(110)", "family": "metals on semiconductors and insulators", "design": {"substrate": "ZnFe2O4", "film": "Co Fm-3m", "fit": 1}, "method": "One abrupt interface between two stoichiometric slabs in vacuum, at 0 K, with the film strained to the substrate. Indices are on the axes of each space group's standard setting. Each crystal was relaxed beforehand in r²SCAN+rVV10 in VASP. The learned potential PET-MAD ranked its faces and endings, and with D3 chose the arrangement, and but for magnetic metals and some other magnets set the film's thinning and inner displacements and each slab's far face, which DFT holds as they are. r²SCAN+rVV10 in our DFT code (PAW, 480 eV, dipole correction) relaxed up to 6 Å on each side of the interface, and the same atoms of each slab alone, for up to three pairs of endings. The values are those of the pair with the highest work of separation less the cost of its two cuts, which is the potential's less what the bare slabs gain in DFT. Band edges are those of the unstrained bulk crystals in HSE06, plus any spin–orbit shift from r²SCAN in VASP, lined up by the atoms' potentials in each slab's middle, and followed to the interface along any field there.", "check_against_measurements": {"summary": "The barriers were compared with published measurements on 249 pairs, whatever face was measured and with a pair's two barriers related by its measured gap, and were 0.45 eV off for electrons and 0.53 for holes (root mean square), with the largest misses on wide gaps. Their differences between two substrates under one metal beat predicting none, though for electrons only narrowly without the gaps of over 5 eV, but those between two metals on one substrate didn't: they were 0.44 eV off against 0.38, though 70% of those measured at 0.2 eV or more had the right sign. The works were compared with those of 62 pairs, mostly from liquid drops on ceramics or glass and then raised by 28% (the median by which the solid metals' calculated surface energies exceed their liquids' measured surface tensions), and were 0.76 J/m² too high on average, most of all on nitrides, SiC and diamond, and their differences were worse than predicting none (1.04 against 0.54 J/m²). The dipole is unchecked. Where two metals' barriers were calculated to differ by 0.65 eV or more, the measured difference was typically a third of that, so a ranking of metals is the calculation's, and may not hold in real contacts. The 25 electron barriers that were calculated at 0.6 eV or less, with 1.5 eV or more for holes, were 0.5 eV too low on average. About a fifth of the library was added after this comparison: most of its magnets, ordered alloys and semimetals, every crystal of over 24 atoms, and those with Pr, Nd or a noble gas. Eleven electron barriers with those metals, seven of them Cr's, were then 0.77 eV off, or 0.43 without Cr on BN, which was 2.2 eV too low. Three more were stopped unfinished.", "properties": {"electron barrier": {"bar": "missed, with an error in a change of substrate of 0.63 eV, against a bar of 0.40 and 1.31 for predicting no change", "least_change_taken_as_resolved": "0.65 eV"}, "hole barrier": {"bar": "missed, with an error in a change of substrate of 0.80 eV, against a bar of 0.40 and 1.71 for predicting no change", "least_change_taken_as_resolved": "0.8 eV"}}, "failed": {"a barrier's change between two metals on one substrate": "an error of 0.44 eV, against a bar of 0.40 and 0.38 for predicting no change", "work of separation": "an error in a change of 1.04 J/m², against a bar of 0.45 and 0.54 for predicting no change"}}, "known_limit": "Against measurements of liquid metals on crystals with a gap, this method's works of separation did worse than predicting no change. They are those of ideal, clean faces, and can be many times the measured ones, above all on diamond, SiC and nitrides. Our DFT code often warns that a k-mesh, which is shifted off Γ, lacks the crystal's symmetry. For 107 bulk crystals with that warning, the HSE06 gaps were within 0.1 eV of VASP's. Its effect on the slabs is untested.", "warnings": ["HSE06 can miss a magnet's gap by over 1 eV. It makes those of iron(III)'s and chromium(III)'s oxides too wide, and those of manganese(II)'s compounds too narrow.", "Only one relative direction of the two magnets' spins was tried.", "Nothing tests how far the two crystals would react in time, or whether this interface could be grown. Other faces, endings or oxygen contents can give very different values."], "caution": "Some of these results are doubtful; see the notes after them.", "substrate": {"formula": "ZnFe2O4", "space_group": "Fd-3m", "lattice_lengths_A": [8.375, 8.375, 8.446], "face": "(110)", "cells_in_the_ending": 1, "outer_planes_before_relaxing": "FeO₂, Zn₂Fe₂O₄ at 1.6 Å, Fe₂O₄ at 3.1 Å (the cut goes through a plane of Fe₂O₄, and leaves it partly filled, with FeO₂)", "on_the_relaxed_bare_face": "each element's outermost atom lies at a depth of 0.0 Å for O, 0.2 Å for Fe and 1.4 Å for Zn", "space_group_note": "The group is that without the spins. The cell was relaxed in a magnetic order of lower symmetry.", "hse06_gap_eV": 2.89, "r2scan_rvv10_gap_without_spin_orbit_coupling_eV": 0.92, "spin_orbit_coupling_included": false, "bare_ionisation_energy_eV": 7.03, "bare_electron_affinity_eV": 4.15}, "film": {"formula": "Co", "space_group": "Fm-3m", "lattice_lengths_A": [3.502, 3.502, 3.502], "face": "(110)", "cells_in_the_ending": 1, "outer_planes_before_relaxing": "Co, Co at 1.2 Å, Co at 2.5 Å", "note": "The lattice lengths are the unstrained crystal's, and the bare levels the strained film's.", "bare_work_function_eV": 4.67}, "fit": "6 cells of Co(110) on 1 of ZnFe₂O₄(110), with [1-1-1] along [1-10], in 50.0 Å² and 172 atoms; the film is strained by −1.6% and −2.4% in the plane and +2.2% along its normal", "values": {"electron_barrier_eV": 0.88, "hole_barrier_eV": 2.01, "work_of_separation_J_per_m2": 2.28, "shortest_distance_across_A": 1.83, "interface_dipole_eV": -0.35}, "standard_errors": {"electron_barrier_eV": 0.2, "hole_barrier_eV": 0.2, "interface_dipole_eV": 0.2}, "definitions": {"electron_barrier_eV": "The substrate's conduction edge less the Fermi level.", "hole_barrier_eV": "The Fermi level less the substrate's valence edge.", "work_of_separation_J_per_m2": "The energy to part the interface into two relaxed slabs, with the film still strained.", "shortest_distance_across_A": "The shortest distance between an atom of the substrate and one of the film.", "interface_dipole_eV": "How far joining raises the film's levels against the substrate's, from where a common vacuum level puts them.", "standard_errors": "Rough allowances for tied endings, a field in a slab, charge in r²SCAN's bands or a semimetal's gap on the k-mesh. They aren't statistical, and leave out the method's own error."}, "search": ["the learned potential PET-MAD, with D3's dispersion, relaxed 32 placings, and has a work of separation of 2.00 J/m² for this one", "ZnFe₂O₄ ends, before relaxing and in one cell of its face, in FeO₂, Zn₂Fe₂O₄ at 1.6 Å, Fe₂O₄ at 3.1 Å (the cut goes through a plane of Fe₂O₄, and leaves it partly filled, with FeO₂)", "the potential has no spin, and was given Ga in place of Fe and Ni in place of Co", "in the search, ferromagnetic Co kept its bulk's structure throughout"], "other_endings": [], "bonding": "shortest distance across 1.83 Å (Co–O, the film's atom first); contacts within 1.17 times their covalent radii and 0.7 Å of both atoms' shortest: Co–O 12.0 per nm² at 1.83–2.18 Å, Co–Fe 10.0 per nm² at 2.28–2.87 Å, Co–Zn 2.0 per nm² at 2.77 Å", "magnetism": ["bulk ZnFe₂O₄ is antiferromagnetic, with 4.1 µB on Fe, which came lowest from 2 collinear starts in VASP's r²SCAN before it was relaxed, by 27 meV for each magnetic atom; longer and non-collinear orders weren't tried, and the real crystal's may differ", "in our DFT code's spheres, which differ from VASP's, its magnetic atoms nearest the interface have 3.2 µB on Fe, against 3.4 µB on Fe at the bare face; inside the slab they have 3.8 to 3.9 µB on Fe", "ZnFe₂O₄'s cells are counted as magnetic ones, and its slab's moments needn't cancel", "ZnFe₂O₄'s edges leave out spin–orbit coupling", "with spins started as in the bulk, the joined cell has 110.5 µB, and its parts 110.2"], "moments_of_the_structures_atoms_bohr_magnetons": [0.3, 3.44, -0.19, 0.01, 0.01, -3.65, -3.65, 0.16, -0.04, -0.04, 0.16, -0.21, -0.14, 3.77, 3.81, -0.1, -0.07, -0.0, 0.0, -3.84, -3.84, 0.05, 0.15, 0.15, 0.05, -0.11, -0.12, 3.86, 3.85, -0.11, -0.12, -0.0, -0.0, -3.89, -3.89, 0.11, 0.1, 0.1, 0.11, -0.11, -0.11, 3.89, 3.89, -0.11, -0.11, -0.0, -0.0, -3.89, -3.89, 0.11, 0.11, 0.11, 0.11, -0.11, -0.11, 3.89, 3.89, -0.11, -0.11, 0.0, 0.0, -3.89, -3.89, 0.11, 0.11, 0.11, 0.11, -0.11, -0.11, 3.89, 3.89, -0.11, -0.11, -0.0, -0.0, -3.89, -3.89, 0.11, 0.11, 0.11, 0.11, -0.11, -0.1, 3.9, 3.87, -0.12, -0.11, 0.0, 0.0, -3.87, -3.87, 0.06, 0.1, 0.15, 0.08, -0.07, -0.12, 3.77, 3.76, -0.1, -0.06, 0.0, 0.0, -3.43, -3.57, 0.12, 0.02, 0.04, 0.07, 0.02, 3.2, 0.13, 2.09, 1.93, 1.95, 1.92, 1.93, 1.93, 1.94, 1.9, 1.93, 1.93, 2.09, 1.92, 1.95, 1.92, 1.93, 1.91, 1.92, 1.91, 1.95, 2.02, 2.09, 1.92, 1.95, 1.92, 1.92, 1.92, 1.94, 1.88, 1.96, 1.92, 2.09, 1.92, 1.95, 1.92, 1.92, 1.91, 1.94, 1.88, 1.97, 1.89, 2.09, 1.92, 1.95, 1.91, 1.93, 1.9, 1.94, 1.91, 1.97, 2.09, 2.09, 1.93, 1.95, 1.92, 1.93, 1.92, 1.94, 1.92, 2.0, 2.04], "structure": {"cell_A": [[5.922, 0.0, 0.0], [0.0, 8.446, 0.0], [0.0, 0.0, 50.4]], "symbols": "O Fe O Zn Zn Fe Fe O O O O O O Fe Fe O O Zn Zn Fe Fe O O O O O O Fe Fe O O Zn Zn Fe Fe O O O O O O Fe Fe O O Zn Zn Fe Fe O O O O O O Fe Fe O O Zn Zn Fe Fe O O O O O O Fe Fe O O Zn Zn Fe Fe O O O O O O Fe Fe O O Zn Zn Fe Fe O O O O O O Fe Fe O O Zn Zn Fe Fe O O O O O Fe O Co Co Co Co Co Co Co Co Co Co Co Co Co Co Co Co Co Co Co Co Co Co Co Co Co Co Co Co Co Co Co Co Co Co Co Co Co Co Co Co Co Co Co Co Co Co Co Co Co Co Co Co Co Co Co Co Co Co Co Co", "substrate_atoms": 112, "positions_from_the_learned_potential_A": [[1.48, 0.35, 7.06], [1.48, 2.04, 7.47], [1.48, 3.94, 7.42], [4.44, 1.29, 9.05], [1.48, 7.44, 8.43], [2.82, 4.34, 8.82], [0.14, 4.34, 8.82], [0.08, 2.31, 8.79], [5.89, 6.18, 8.73], [2.99, 6.18, 8.73], [2.89, 2.31, 8.79], [1.48, 4.08, 10.18], [4.44, 4.3, 9.9], [4.44, 6.4, 9.95], [1.48, 2.1, 10.25], [1.48, 0.14, 10.28], [4.44, 8.33, 10.27], [1.48, 5.4, 11.67], [4.44, 3.19, 11.59], [0.01, 8.41, 11.62], [2.95, 8.41, 11.62], [3.12, 6.45, 11.6], [2.86, 1.99, 11.64], [0.11, 1.99, 11.64], [5.76, 6.45, 11.6], [4.44, 8.36, 12.94], [1.48, 0.09, 12.94], [1.48, 2.11, 13.06], [4.44, 6.33, 13.06], [4.44, 4.31, 13.18], [1.48, 4.13, 13.18], [4.44, 1.06, 14.54], [1.48, 7.39, 14.54], [2.96, 4.22, 14.54], [5.92, 4.22, 14.54], [0.12, 2.2, 14.54], [5.8, 6.24, 14.54], [3.08, 6.24, 14.54], [2.84, 2.2, 14.54], [1.48, 4.13, 15.9], [4.44, 4.31, 15.9], [4.44, 6.33, 16.02], [1.48, 2.11, 16.02], [1.48, 0.09, 16.14], [4.44, 8.36, 16.14], [1.48, 5.28, 17.5], [4.44, 3.17, 17.5], [5.92, 8.45, 17.5], [2.96, 8.45, 17.5], [3.08, 6.42, 17.5], [2.84, 2.02, 17.5], [0.12, 2.02, 17.5], [5.8, 6.42, 17.5], [4.44, 8.36, 18.86], [1.48, 0.09, 18.86], [1.48, 2.11, 18.98], [4.44, 6.33, 18.98], [4.44, 4.31, 19.1], [1.48, 4.13, 19.1], [4.44, 1.06, 20.46], [1.48, 7.39, 20.46], [2.96, 4.22, 20.46], [5.92, 4.22, 20.46], [0.12, 2.2, 20.46], [5.8, 6.24, 20.46], [3.08, 6.24, 20.46], [2.84, 2.2, 20.46], [1.48, 4.13, 21.83], [4.44, 4.31, 21.83], [4.44, 6.33, 21.94], [1.48, 2.11, 21.94], [1.48, 0.09, 22.06], [4.44, 8.36, 22.06], [1.48, 5.28, 23.42], [4.44, 3.17, 23.42], [5.92, 8.45, 23.42], [2.96, 8.45, 23.42], [3.08, 6.42, 23.42], [2.84, 2.02, 23.42], [0.12, 2.02, 23.42], [5.8, 6.42, 23.42], [4.44, 8.36, 24.79], [1.48, 0.09, 24.79], [1.48, 2.11, 24.9], [4.44, 6.33, 24.9], [4.44, 4.31, 25.02], [1.48, 4.13, 25.02], [4.43, 1.2, 26.22], [1.49, 7.31, 26.28], [2.96, 4.22, 26.35], [0.01, 4.22, 26.34], [0.15, 2.26, 26.4], [5.8, 6.19, 26.34], [3.1, 6.2, 26.35], [2.8, 2.26, 26.36], [1.48, 4.2, 27.77], [4.45, 4.32, 27.73], [4.49, 6.26, 27.77], [1.44, 2.27, 27.95], [1.44, 0.06, 27.89], [4.48, 8.29, 27.68], [1.58, 5.29, 29.44], [4.34, 3.07, 29.31], [5.86, 0.11, 28.99], [3.03, 0.08, 28.89], [3.08, 6.57, 29.19], [2.84, 1.88, 29.12], [0.08, 1.98, 29.32], [5.84, 6.49, 29.27], [4.44, 8.44, 30.24], [4.36, 6.55, 30.64], [3.11, 4.15, 30.57], [4.26, 6.78, 43.34], [2.29, 7.49, 42.07], [4.26, 6.78, 40.81], [2.29, 7.49, 39.54], [4.26, 6.78, 38.28], [2.29, 7.49, 37.01], [4.26, 6.78, 35.75], [2.29, 7.49, 34.48], [4.26, 6.78, 33.22], [2.29, 7.49, 31.95], [4.26, 2.56, 43.34], [2.29, 3.26, 42.07], [4.26, 2.56, 40.81], [2.29, 3.26, 39.54], [4.26, 2.56, 38.28], [2.29, 3.26, 37.01], [4.26, 2.56, 35.75], [2.29, 3.26, 34.48], [4.26, 2.56, 33.22], [2.29, 3.26, 31.95], [0.31, 8.19, 43.34], [4.26, 0.45, 42.07], [0.31, 8.19, 40.81], [4.26, 0.45, 39.54], [0.31, 8.19, 38.28], [4.26, 0.45, 37.01], [0.31, 8.19, 35.75], [4.26, 0.45, 34.48], [0.31, 8.19, 33.22], [4.26, 0.45, 31.95], [0.31, 3.97, 43.34], [4.26, 4.67, 42.07], [0.31, 3.97, 40.81], [4.26, 4.67, 39.54], [0.31, 3.97, 38.28], [4.26, 4.67, 37.01], [0.31, 3.97, 35.75], [4.26, 4.67, 34.48], [0.31, 3.97, 33.22], [4.26, 4.67, 31.95], [2.29, 1.15, 43.34], [0.31, 1.86, 42.07], [2.29, 1.15, 40.81], [0.31, 1.86, 39.54], [2.29, 1.15, 38.28], [0.31, 1.86, 37.01], [2.29, 1.15, 35.75], [0.31, 1.86, 34.48], [2.29, 1.15, 33.22], [0.31, 1.86, 31.95], [2.29, 5.38, 43.34], [0.31, 6.08, 42.07], [2.29, 5.38, 40.81], [0.31, 6.08, 39.54], [2.29, 5.38, 38.28], [0.31, 6.08, 37.01], [2.29, 5.38, 35.75], [0.31, 6.08, 34.48], [2.29, 5.38, 33.22], [0.31, 6.08, 31.95]], "relaxed_positions_A": [[1.48, 0.35, 7.06], [1.48, 2.04, 7.47], [1.48, 3.94, 7.42], [4.44, 1.29, 9.05], [1.48, 7.44, 8.43], [2.82, 4.34, 8.82], [0.14, 4.34, 8.82], [0.08, 2.31, 8.79], [5.89, 6.18, 8.73], [2.99, 6.18, 8.73], [2.89, 2.31, 8.79], [1.48, 4.08, 10.18], [4.44, 4.3, 9.9], [4.44, 6.4, 9.95], [1.48, 2.1, 10.25], [1.48, 0.14, 10.28], [4.44, 8.33, 10.27], [1.48, 5.4, 11.67], [4.44, 3.19, 11.59], [0.01, 8.41, 11.62], [2.95, 8.41, 11.62], [3.12, 6.45, 11.6], [2.86, 1.99, 11.64], [0.11, 1.99, 11.64], [5.76, 6.45, 11.6], [4.44, 8.36, 12.94], [1.48, 0.09, 12.94], [1.48, 2.11, 13.06], [4.44, 6.33, 13.06], [4.44, 4.31, 13.18], [1.48, 4.13, 13.18], [4.44, 1.06, 14.54], [1.48, 7.39, 14.54], [2.96, 4.22, 14.54], [5.92, 4.22, 14.54], [0.12, 2.2, 14.54], [5.8, 6.24, 14.54], [3.08, 6.24, 14.54], [2.84, 2.2, 14.54], [1.48, 4.13, 15.9], [4.44, 4.31, 15.9], [4.44, 6.33, 16.02], [1.48, 2.11, 16.02], [1.48, 0.09, 16.14], [4.44, 8.36, 16.14], [1.48, 5.28, 17.5], [4.44, 3.17, 17.5], [5.92, 8.45, 17.5], [2.96, 8.45, 17.5], [3.08, 6.42, 17.5], [2.84, 2.02, 17.5], [0.12, 2.02, 17.5], [5.8, 6.42, 17.5], [4.44, 8.36, 18.86], [1.48, 0.09, 18.86], [1.48, 2.11, 18.98], [4.44, 6.33, 18.98], [4.44, 4.31, 19.1], [1.48, 4.13, 19.1], [4.44, 1.06, 20.46], [1.48, 7.39, 20.46], [2.96, 4.22, 20.46], [5.92, 4.22, 20.46], [0.12, 2.2, 20.46], [5.8, 6.24, 20.46], [3.08, 6.24, 20.46], [2.84, 2.2, 20.46], [1.48, 4.13, 21.83], [4.44, 4.31, 21.83], [4.44, 6.33, 21.94], [1.48, 2.11, 21.94], [1.48, 0.09, 22.06], [4.44, 8.36, 22.06], [1.48, 5.28, 23.42], [4.44, 3.17, 23.42], [5.92, 8.45, 23.42], [2.96, 8.45, 23.42], [3.08, 6.42, 23.42], [2.84, 2.02, 23.42], [0.12, 2.02, 23.42], [5.8, 6.42, 23.42], [4.44, 8.36, 24.79], [1.48, 0.09, 24.79], [1.48, 2.11, 24.9], [4.44, 6.33, 24.9], [4.44, 4.31, 25.02], [1.48, 4.13, 25.02], [4.44, 1.08, 26.36], [1.46, 7.39, 26.36], [2.96, 4.2, 26.4], [-0.01, 4.21, 26.36], [0.1, 2.22, 26.43], [5.81, 6.23, 26.4], [3.05, 6.23, 26.34], [2.82, 2.21, 26.4], [1.44, 4.12, 27.8], [4.46, 4.34, 27.74], [4.4, 6.39, 27.81], [1.43, 2.13, 27.99], [1.31, 0.11, 27.93], [4.48, 8.34, 27.93], [1.42, 5.36, 29.24], [4.42, 3.05, 29.21], [5.88, 0.03, 29.48], [2.85, 0.08, 29.08], [2.94, 6.49, 29.07], [2.83, 1.96, 29.25], [0.08, 1.98, 29.68], [5.83, 6.49, 29.71], [3.93, 8.22, 30.64], [4.06, 6.2, 30.71], [3.7, 4.28, 30.56], [4.62, 6.85, 43.24], [2.64, 7.55, 41.98], [4.62, 6.85, 40.71], [2.64, 7.55, 39.45], [4.62, 6.85, 38.18], [2.65, 7.56, 36.92], [4.62, 6.85, 35.67], [2.65, 7.58, 34.39], [4.64, 6.79, 33.2], [2.56, 7.61, 31.99], [4.62, 2.63, 43.24], [2.64, 3.33, 41.98], [4.62, 2.63, 40.71], [2.64, 3.33, 39.45], [4.62, 2.63, 38.18], [2.65, 3.34, 36.92], [4.62, 2.62, 35.71], [2.68, 3.36, 34.4], [4.65, 2.55, 33.26], [2.63, 3.33, 31.86], [0.67, 8.26, 43.24], [4.62, 0.52, 41.98], [0.67, 8.26, 40.71], [4.62, 0.52, 39.45], [0.67, 8.26, 38.18], [4.62, 0.52, 36.94], [0.67, 8.26, 35.67], [4.6, 0.5, 34.49], [0.65, 8.3, 33.17], [4.64, 0.55, 32.14], [0.67, 4.04, 43.24], [4.62, 4.74, 41.98], [0.67, 4.04, 40.71], [4.62, 4.74, 39.45], [0.67, 4.04, 38.18], [4.62, 4.74, 36.94], [0.68, 4.03, 35.68], [4.64, 4.74, 34.48], [0.77, 4.0, 33.13], [4.72, 4.56, 32.15], [2.64, 1.22, 43.24], [0.67, 1.92, 41.98], [2.64, 1.22, 40.71], [0.67, 1.92, 39.45], [2.64, 1.22, 38.18], [0.67, 1.92, 36.93], [2.63, 1.24, 35.66], [0.66, 1.93, 34.43], [2.55, 1.31, 33.14], [0.54, 2.06, 31.62], [2.64, 5.44, 43.24], [0.67, 6.15, 41.98], [2.64, 5.44, 40.71], [0.67, 6.15, 39.45], [2.64, 5.44, 38.18], [0.67, 6.15, 36.92], [2.65, 5.45, 35.66], [0.68, 6.15, 34.39], [2.63, 5.51, 33.1], [0.6, 6.17, 31.76]], "largest_force_eV_per_A": 0.141}, "notes_on_the_results": {"warnings": ["ZnFe₂O₄'s bare levels, and so the dipole, are those of its partly filled plane, and may be far from a real surface's. So may the line-up, where the crystals hardly bond.", "The Fermi level has reached r²SCAN's own conduction band, whose carriers hold it back, so the barriers are less sure. The edges are read just behind the relaxed atoms.", "Relaxation hadn't settled in the joined cell (0.14 eV/Å)."]}, "run_times": ["structure search with the learned potential PET-MAD and D3 (172 atoms): 603 s on 16 vCPUs (AMD EPYC).", "r²SCAN+rVV10 potentials and edges of a bulk crystal in our DFT code (14 atoms): 14 s on 16 vCPUs (AMD EPYC).", "HSE06 band edges of a bulk crystal in our DFT code (14 atoms): 39 s on 16 vCPUs (Intel Xeon).", "r²SCAN+rVV10 relaxation of a slab in our DFT code, 5 runs (60 to 172 atoms): 100 to 4,454 s each on 16 vCPUs (AMD EPYC).", "r²SCAN+rVV10 single point of a slab in our DFT code, 2 runs (112 to 172 atoms): 218 to 1,685 s each on 60 vCPUs (Intel Xeon).", "r²SCAN+rVV10 single point of a slab in our DFT code (60 atoms): 74 s on 16 vCPUs (AMD EPYC)."]}